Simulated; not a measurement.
{"material": "P6/mmm MgB₂(10-11) on C2/m SrBi₂O₄(100)", "family": "metals on semiconductors and insulators", "design": {"substrate": "SrBi2O4", "film": "MgB2", "fit": 1}, "method": "One abrupt interface between two stoichiometric slabs in vacuum, at 0 K, with the film strained to the substrate. Indices are on the axes of each space group's standard setting. Each crystal was relaxed beforehand in r²SCAN+rVV10 in VASP. The learned potential PET-MAD ranked its faces and endings, and with D3 chose the arrangement, and but for magnetic metals and some other magnets set the film's thinning and inner displacements and each slab's far face, which DFT holds as they are. r²SCAN+rVV10 in our DFT code (PAW, 480 eV, dipole correction) relaxed up to 6 Å on each side of the interface, and the same atoms of each slab alone, for up to three pairs of endings. The values are those of the pair with the highest work of separation less the cost of its two cuts, which is the potential's less what the bare slabs gain in DFT. Band edges are those of the unstrained bulk crystals in HSE06, plus any spin–orbit shift from r²SCAN in VASP, lined up by the atoms' potentials in each slab's middle, and followed to the interface along any field there.", "check_against_measurements": {"summary": "The barriers were compared with published measurements on 249 pairs, whatever face was measured and with a pair's two barriers related by its measured gap, and were 0.45 eV off for electrons and 0.53 for holes (root mean square), with the largest misses on wide gaps. Their differences between two substrates under one metal beat predicting none, though for electrons only narrowly without the gaps of over 5 eV, but those between two metals on one substrate didn't: they were 0.44 eV off against 0.38, though 70% of those measured at 0.2 eV or more had the right sign. The works were compared with those of 62 pairs, mostly from liquid drops on ceramics or glass and then raised by 28% (the median by which the solid metals' calculated surface energies exceed their liquids' measured surface tensions), and were 0.76 J/m² too high on average, most of all on nitrides, SiC and diamond, and their differences were worse than predicting none (1.04 against 0.54 J/m²). The dipole is unchecked. Where two metals' barriers were calculated to differ by 0.65 eV or more, the measured difference was typically a third of that, so a ranking of metals is the calculation's, and may not hold in real contacts. The 25 electron barriers that were calculated at 0.6 eV or less, with 1.5 eV or more for holes, were 0.5 eV too low on average. About a fifth of the library was added after this comparison: most of its magnets, ordered alloys and semimetals, every crystal of over 24 atoms, and those with Pr, Nd or a noble gas. Eleven electron barriers with those metals, seven of them Cr's, were then 0.77 eV off, or 0.43 without Cr on BN, which was 2.2 eV too low. Three more were stopped unfinished.", "properties": {"electron barrier": {"bar": "missed, with an error in a change of substrate of 0.63 eV, against a bar of 0.40 and 1.31 for predicting no change", "least_change_taken_as_resolved": "0.65 eV"}, "hole barrier": {"bar": "missed, with an error in a change of substrate of 0.80 eV, against a bar of 0.40 and 1.71 for predicting no change", "least_change_taken_as_resolved": "0.8 eV"}}, "failed": {"a barrier's change between two metals on one substrate": "an error of 0.44 eV, against a bar of 0.40 and 0.38 for predicting no change", "work of separation": "an error in a change of 1.04 J/m², against a bar of 0.45 and 0.54 for predicting no change"}}, "known_limit": "Against measurements of liquid metals on crystals with a gap, this method's works of separation did worse than predicting no change. They are those of ideal, clean faces, and can be many times the measured ones, above all on diamond, SiC and nitrides. Our DFT code often warns that a k-mesh, which is shifted off Γ, lacks the crystal's symmetry. For 107 bulk crystals with that warning, the HSE06 gaps were within 0.1 eV of VASP's. Its effect on the slabs is untested.", "warnings": ["Nothing tests how far the two crystals would react in time, or whether this interface could be grown. Other faces, endings or oxygen contents can give very different values."], "caution": "Some of these results are doubtful; see the notes after them.", "substrate": {"formula": "SrBi2O4", "space_group": "C2/m", "lattice_lengths_A": [19.207, 4.337, 6.036], "face": "(100)", "cells_in_the_ending": 1, "outer_planes_before_relaxing": "BiO₂, Bi at 0.4 Å, O at 1.9 Å, O at 2.5 Å", "on_the_relaxed_bare_face": "each element's outermost atom lies at a depth of 0.0 Å for Bi, 0.3 Å for O and 3.1 Å for Sr", "hse06_gap_eV": 3.53, "r2scan_rvv10_gap_without_spin_orbit_coupling_eV": 2.99, "spin_orbit_coupling_included": true, "bare_ionisation_energy_eV": 5.38, "bare_electron_affinity_eV": 1.85}, "film": {"formula": "MgB2", "space_group": "P6/mmm", "lattice_lengths_A": [3.068, 3.068, 3.491], "face": "(10-11)", "cells_in_the_ending": 1, "outer_planes_before_relaxing": "B, Mg at 0.4 Å, B at 0.7 Å, B at 2.1 Å", "on_the_relaxed_bare_face": "each element's outermost atom lies at a depth of 0.0 Å for B and 0.2 Å for Mg", "note": "The lattice lengths are the unstrained crystal's, and the bare levels the strained film's.", "bare_work_function_eV": 3.58}, "fit": "4 cells of MgB₂(10-11) on 2 of SrBi₂O₄(100), with [1-210] along [001], in 52.4 Å² and 128 atoms; the film is strained by −1.1% and −1.6% in the plane and +0.5% along its normal", "values": {"electron_barrier_eV": 0.33, "hole_barrier_eV": 3.2, "work_of_separation_J_per_m2": 1.34, "shortest_distance_across_A": 1.4, "interface_dipole_eV": 1.4}, "standard_errors": {}, "definitions": {"electron_barrier_eV": "The substrate's conduction edge less the Fermi level.", "hole_barrier_eV": "The Fermi level less the substrate's valence edge.", "work_of_separation_J_per_m2": "The energy to part the interface into two relaxed slabs, with the film still strained.", "shortest_distance_across_A": "The shortest distance between an atom of the substrate and one of the film.", "interface_dipole_eV": "How far joining raises the film's levels against the substrate's, from where a common vacuum level puts them."}, "search": ["the learned potential PET-MAD, with D3's dispersion, relaxed 32 placings, and has a work of separation of 1.49 J/m² for this one", "SrBi₂O₄ ends, before relaxing and in one cell of its face, in BiO₂, Bi at 0.4 Å, O at 1.9 Å, O at 2.5 Å", "MgB₂ ends, before relaxing and in one cell of its face, in B, Mg at 0.4 Å, B at 0.7 Å, B at 2.1 Å"], "other_endings": [], "bonding": "shortest distance across 1.40 Å (B–O, the film's atom first); contacts within 1.17 times their covalent radii and 0.7 Å of both atoms' shortest: B–O 1.9 per nm² at 1.40 Å, Mg–O 7.6 per nm² at 1.97–2.06 Å, B–Bi 3.8 per nm² at 2.46–2.55 Å, Mg–Bi 1.9 per nm² at 3.19 Å", "structure": {"cell_A": [[0.0, 6.036, 0.0], [-8.675, 0.0, 0.0], [0.0, 0.0, 43.2]], "symbols": "Bi O O Bi O O Sr Sr O O Bi O O Bi Bi O O Bi O O Sr Sr O O Bi O O Bi Bi O O Bi O O Sr Sr O O Bi O O Bi Bi O O Bi O O Sr Sr O O Bi O O Bi B Mg B B Mg B B Mg B B Mg B B Mg B B Mg B B Mg B B Mg B B Mg B B Mg B B Mg B B Mg B B Mg B B Mg B B Mg B B Mg B B Mg B B Mg B B Mg B B Mg B B Mg B B Mg B B Mg B B Mg B", "substrate_atoms": 56, "positions_from_the_learned_potential_A": [[-2.17, 3.1, 6.74], [-4.33, 3.73, 7.04], [-2.17, 5.21, 7.09], [-4.34, 5.89, 7.17], [-2.17, 2.38, 8.64], [-8.67, 5.84, 9.18], [-4.34, 3.43, 9.8], [-2.17, 0.56, 10.32], [-2.17, 4.19, 10.95], [-4.34, 1.6, 11.49], [-2.17, 4.11, 12.96], [-4.34, 4.8, 13.11], [-2.17, 0.24, 13.12], [-0.0, 0.89, 13.4], [-4.34, 3.79, 16.29], [-2.17, 4.43, 16.58], [-4.34, 5.92, 16.59], [-2.17, 0.56, 16.73], [-0.0, 3.08, 18.21], [-2.21, 0.52, 18.77], [-2.16, 4.13, 19.29], [-4.32, 1.18, 19.83], [-4.39, 4.73, 20.49], [-1.63, 2.63, 21.3], [-0.21, 4.07, 22.15], [-2.14, 5.65, 22.17], [-4.55, 0.97, 22.4], [-2.34, 1.58, 23.32], [-6.51, 3.1, 6.74], [-8.67, 3.73, 7.04], [-6.5, 5.21, 7.09], [-0.0, 5.89, 7.17], [-6.5, 2.38, 8.64], [-4.34, 5.84, 9.18], [-8.67, 3.43, 9.8], [-6.5, 0.56, 10.32], [-6.51, 4.19, 10.95], [-8.67, 1.6, 11.49], [-6.51, 4.11, 12.96], [-8.67, 4.8, 13.11], [-6.51, 0.24, 13.12], [-4.34, 0.89, 13.4], [-8.67, 3.79, 16.29], [-6.51, 4.43, 16.58], [-8.67, 5.92, 16.59], [-6.51, 0.56, 16.73], [-4.34, 3.08, 18.21], [-6.46, 0.54, 18.78], [-6.53, 4.09, 19.31], [-0.04, 1.21, 19.83], [-8.6, 4.94, 20.34], [-7.16, 2.66, 21.53], [-4.08, 4.89, 22.48], [-7.85, 4.82, 24.64], [-0.17, 1.7, 24.02], [-6.82, 1.14, 23.02], [-7.09, 1.77, 36.46], [-5.14, 0.27, 36.33], [-7.56, 0.27, 36.09], [-8.62, 0.26, 34.53], [-6.67, 1.78, 34.1], [-4.76, 0.26, 33.85], [-5.81, 0.26, 32.41], [-8.25, 0.27, 32.05], [-6.35, 1.77, 31.72], [-7.41, 1.77, 30.3], [-5.51, 0.27, 29.97], [-7.94, 0.27, 29.59], [-4.69, 1.78, 28.24], [-7.1, 1.78, 27.81], [-5.19, 0.27, 27.54], [-6.17, 0.29, 26.04], [-4.3, 1.79, 25.86], [-6.49, 1.79, 25.36], [-2.76, 3.28, 36.46], [-0.8, 1.78, 36.33], [-3.22, 1.77, 36.09], [-4.29, 1.77, 34.53], [-2.34, 3.28, 34.1], [-0.42, 1.77, 33.85], [-1.47, 1.77, 32.41], [-3.92, 1.78, 32.05], [-2.01, 3.28, 31.72], [-3.07, 3.28, 30.3], [-1.16, 1.77, 29.96], [-3.61, 1.78, 29.62], [-0.31, 3.29, 28.15], [-2.76, 3.29, 27.94], [-0.82, 1.78, 27.5], [-2.0, 1.78, 26.16], [-0.01, 3.18, 25.44], [-2.41, 3.28, 25.59], [-7.09, 4.79, 36.46], [-5.14, 3.29, 36.33], [-7.56, 3.28, 36.09], [-8.62, 3.28, 34.53], [-6.67, 4.79, 34.1], [-4.76, 3.28, 33.85], [-5.81, 3.28, 32.41], [-8.25, 3.28, 32.05], [-6.35, 4.79, 31.72], [-7.41, 4.79, 30.3], [-5.51, 3.28, 29.97], [-7.94, 3.28, 29.6], [-4.69, 4.79, 28.23], [-7.09, 4.79, 27.9], [-5.2, 3.29, 27.53], [-6.17, 3.28, 26.03], [-4.32, 4.8, 25.8], [-6.72, 4.8, 25.44], [-2.76, 0.27, 36.46], [-0.8, 4.8, 36.33], [-3.22, 4.79, 36.09], [-4.29, 4.79, 34.53], [-2.34, 0.27, 34.1], [-0.42, 4.79, 33.85], [-1.47, 4.79, 32.41], [-3.92, 4.79, 32.05], [-2.01, 0.26, 31.72], [-3.07, 0.26, 30.3], [-1.15, 4.79, 29.95], [-3.61, 4.8, 29.62], [-0.32, 0.26, 28.14], [-2.76, 0.26, 27.92], [-0.82, 4.78, 27.48], [-1.96, 4.8, 26.0], [-0.08, 0.32, 25.54], [-2.45, 0.28, 25.55]], "relaxed_positions_A": [[-2.17, 3.1, 6.74], [-4.33, 3.73, 7.04], [-2.17, 5.21, 7.09], [-4.34, 5.89, 7.17], [-2.17, 2.38, 8.64], [-8.67, 5.84, 9.18], [-4.34, 3.43, 9.8], [-2.17, 0.56, 10.32], [-2.17, 4.19, 10.95], [-4.34, 1.6, 11.49], [-2.17, 4.11, 12.96], [-4.34, 4.8, 13.11], [-2.17, 0.24, 13.12], [0.0, 0.89, 13.4], [-4.34, 3.79, 16.29], [-2.17, 4.43, 16.58], [-4.34, 5.92, 16.59], [-2.17, 0.56, 16.73], [0.0, 3.08, 18.21], [-2.2, 0.55, 18.75], [-2.15, 4.16, 19.33], [-4.31, 1.18, 19.86], [-4.38, 4.73, 20.46], [-1.64, 2.68, 21.31], [-0.23, 4.1, 22.15], [-2.1, 5.69, 22.07], [-4.57, 0.97, 22.33], [-2.36, 1.59, 23.41], [-6.51, 3.1, 6.74], [-8.67, 3.73, 7.04], [-6.5, 5.21, 7.09], [-0.0, 5.89, 7.17], [-6.5, 2.38, 8.64], [-4.34, 5.84, 9.18], [-8.67, 3.43, 9.8], [-6.5, 0.56, 10.32], [-6.51, 4.19, 10.95], [-8.67, 1.6, 11.49], [-6.51, 4.11, 12.96], [-8.67, 4.8, 13.11], [-6.51, 0.24, 13.12], [-4.34, 0.89, 13.4], [-8.67, 3.79, 16.29], [-6.51, 4.43, 16.58], [-8.67, 5.92, 16.59], [-6.51, 0.56, 16.73], [-4.34, 3.08, 18.21], [-6.47, 0.56, 18.76], [-6.53, 4.1, 19.36], [-0.06, 1.23, 19.91], [-8.61, 4.94, 20.32], [-7.18, 2.69, 21.49], [-4.03, 4.93, 22.45], [-7.85, 4.8, 24.69], [-0.2, 1.68, 24.0], [-6.79, 1.18, 23.01], [-7.11, 1.78, 36.63], [-5.16, 0.27, 36.5], [-7.58, 0.27, 36.26], [-8.64, 0.27, 34.7], [-6.69, 1.78, 34.26], [-4.77, 0.27, 34.02], [-5.83, 0.27, 32.58], [-8.27, 0.27, 32.22], [-6.36, 1.78, 31.89], [-7.43, 1.78, 30.47], [-5.54, 0.27, 30.1], [-7.95, 0.27, 29.71], [-4.67, 1.78, 28.35], [-7.11, 1.78, 27.89], [-5.22, 0.27, 27.61], [-6.17, 0.29, 26.12], [-4.29, 1.77, 25.93], [-6.46, 1.79, 25.37], [-2.77, 3.29, 36.63], [-0.82, 1.78, 36.5], [-3.24, 1.78, 36.26], [-4.3, 1.78, 34.7], [-2.35, 3.29, 34.26], [-0.44, 1.78, 34.02], [-1.49, 1.78, 32.58], [-3.93, 1.78, 32.22], [-2.03, 3.29, 31.89], [-3.09, 3.29, 30.47], [-1.17, 1.78, 30.1], [-3.64, 1.78, 29.73], [-0.33, 3.29, 28.27], [-2.77, 3.3, 28.04], [-0.83, 1.79, 27.6], [-1.98, 1.77, 26.2], [0.01, 3.16, 25.42], [-2.34, 3.28, 25.68], [-7.11, 4.8, 36.63], [-5.16, 3.29, 36.5], [-7.58, 3.29, 36.26], [-8.64, 3.29, 34.7], [-6.69, 4.8, 34.26], [-4.77, 3.29, 34.02], [-5.83, 3.29, 32.58], [-8.27, 3.29, 32.22], [-6.36, 4.79, 31.89], [-7.43, 4.8, 30.47], [-5.54, 3.29, 30.1], [-7.95, 3.28, 29.72], [-4.68, 4.8, 28.34], [-7.11, 4.79, 27.97], [-5.21, 3.29, 27.61], [-6.15, 3.28, 26.11], [-4.32, 4.8, 25.85], [-6.7, 4.8, 25.49], [-2.77, 0.27, 36.63], [-0.82, 4.8, 36.5], [-3.24, 4.8, 36.26], [-4.3, 4.79, 34.7], [-2.35, 0.27, 34.26], [-0.44, 4.79, 34.02], [-1.49, 4.8, 32.58], [-3.93, 4.8, 32.22], [-2.03, 0.27, 31.89], [-3.09, 0.27, 30.47], [-1.18, 4.8, 30.1], [-3.64, 4.8, 29.73], [-0.34, 0.26, 28.26], [-2.76, 0.26, 28.01], [-0.85, 4.79, 27.6], [-1.95, 4.8, 26.1], [-0.08, 0.3, 25.52], [-2.43, 0.28, 25.59]], "largest_force_eV_per_A": 0.076}, "notes_on_the_results": {"warnings": ["The joined cell has rearranged, moving an atom of O in SrBi₂O₄ by 2.5 Å, and another search could end elsewhere.", "The crystals have begun to react or mix, and the values include that. These atoms have lost at least half of their shortest bonds to their own crystal, and are bonded to the other: 1 O of SrBi₂O₄ (from Bi to B)."]}, "run_times": ["structure search with the learned potential PET-MAD and D3 (128 atoms): 401 s on 16 vCPUs (AMD EPYC).", "r²SCAN+rVV10 potentials and edges of a bulk crystal in our DFT code (14 atoms): 9 s on 16 vCPUs (AMD EPYC).", "HSE06 band edges of a bulk crystal in our DFT code (14 atoms): 13 s on 16 vCPUs (AMD EPYC).", "r²SCAN+rVV10 relaxation of a slab in our DFT code, 3 runs (56 to 128 atoms): 56 to 480 s each on 16 vCPUs (AMD EPYC, Intel Xeon).", "r²SCAN+rVV10 single point of a slab in our DFT code, 3 runs (56 to 128 atoms): 35 to 240 s each on 16 vCPUs (AMD EPYC, Intel Xeon)."]}